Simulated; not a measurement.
{"series": "Adsorption of SiMe3(NHSiMe3) on the hydroxylated (100) faces of Si and Ge", "what_changes": "the share of Ge", "about": "These values are gathered from the members' own records, and the series may have further members that aren't given here. A pair of members is compared in the methods that have both. The methods disagree on it if two put it in opposite orders, each by more than any stated margin, and it's otherwise too close to tell if one is within that margin. Signs are counted likewise. A percentage is null where the mean size is within the margin. Agreement between methods doesn't show that they're right.", "quantities": [{"quantity": "adsorption energy, in eV", "methods_and_checks": ["Plane-wave PAW DFT, with one adsorbate in a periodic slab's cell. A learned potential proposed the poses, r²SCAN+rVV10 relaxed the best, and the other functionals took its lowest structure, which they relaxed again on metals and left as it was elsewhere, so another form may be lower in them. Each value is for the lowest structure found in which the adsorbate stays whole, counted from the clean slab and the free adsorbate, and is negative for binding. A member that reacted in every start, or in effect in its lowest structure, is missing. Reactions weren't searched for and no barrier was calculated, so a member with no remark on a lower product may be only metastable too. Members can also differ in their cell, as each one's coverage shows, and unlike surfaces in their slab's thickness and in how fully they're ended."], "members": [{"member": "Si(100)-(2×1), with one OH and one H on each dimer, and every OH on the same side of the row", "note": "0.8 per nm²; hydrogen-bonded; counted from a metastable form of the clean slab; its class is unchecked against measurements", "r²SCAN+rVV10": -0.86, "rev-vdW-DF2": -0.85, "RPBE-D3": -0.84, "HSE06-D3": -0.98, "ωB97M-V": -0.91}, {"member": "Si₀.₅Ge₀.₅(100), with OH on each dimer's Si and H on its Ge, on alternate sides of the row", "note": "0.8 per nm²; hydrogen-bonded; its class is unchecked against measurements", "r²SCAN+rVV10": -0.83, "rev-vdW-DF2": -0.79, "RPBE-D3": -0.79, "HSE06-D3": -0.93, "ωB97M-V": -0.83}, {"member": "Ge(100)-(2×1), with one OH and one H on each dimer, and every OH on the same side of the row", "note": "0.8 per nm²; hydrogen-bonded; its class is unchecked against measurements", "r²SCAN+rVV10": -0.92, "rev-vdW-DF2": -0.86, "RPBE-D3": -0.86, "HSE06-D3": -1.02, "ωB97M-V": -0.96}], "agreement": {"margin": 0.05, "all methods": {"on_each_member's_sign": {"agree": 3, "disagree": 0}, "on_each_pair's_order": {"agree": 1, "disagree": 0, "too_close_to_tell": 2}}, "rev-vdW-DF2 against r²SCAN+rVV10": {"on_each_member's_sign": {"agree": 3, "disagree": 0}, "on_each_pair's_order": {"agree": 1, "disagree": 0, "too_close_to_tell": 2}, "mean_difference": 0.0367, "mean_absolute_difference_as_percent_of_the_mean_size": 4.2, "mean_absolute_difference_in_changes_between_members_as_percent_of_their_mean_size": 55.6}, "RPBE-D3 against r²SCAN+rVV10": {"on_each_member's_sign": {"agree": 3, "disagree": 0}, "on_each_pair's_order": {"agree": 1, "disagree": 0, "too_close_to_tell": 2}, "mean_difference": 0.04, "mean_absolute_difference_as_percent_of_the_mean_size": 4.6, "mean_absolute_difference_in_changes_between_members_as_percent_of_their_mean_size": 44.4}, "HSE06-D3 against r²SCAN+rVV10": {"on_each_member's_sign": {"agree": 3, "disagree": 0}, "on_each_pair's_order": {"agree": 1, "disagree": 0, "too_close_to_tell": 2}, "mean_difference": -0.107, "mean_absolute_difference_as_percent_of_the_mean_size": 12.3, "mean_absolute_difference_in_changes_between_members_as_percent_of_their_mean_size": 22.2}, "ωB97M-V against r²SCAN+rVV10": {"on_each_member's_sign": {"agree": 3, "disagree": 0}, "on_each_pair's_order": {"agree": 1, "disagree": 0, "too_close_to_tell": 2}, "mean_difference": -0.03, "mean_absolute_difference_as_percent_of_the_mean_size": 3.4, "mean_absolute_difference_in_changes_between_members_as_percent_of_their_mean_size": 55.6}}}]}